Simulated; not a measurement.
{"material": "amorphous As₄₄Ge₁₁Te₄₅", "family": "chalcogenide glasses", "design": {"Ge": 11, "As": 44, "Sb": 0, "Si": 0, "Ga": 0, "chalcogens": {"Te": 100}}, "nominal_atomic_percent": {"As": 44, "Ge": 11, "Te": 45.0}, "method": "One small cell of this glass, which a learned potential quenched from the melt. r²SCAN-D3 in the DFT code relaxed the atoms without spin, in a cell whose volume the potential had set, and HSE06 was run on the result. A gap lies between a cell's highest filled and lowest empty levels at Γ. The gap without tail states leaves about four orbitals per hundred atoms out of each band. The formation energy is from the elements' crystals, with no correction. The quench is many orders of magnitude faster than any real melt's, and the glass has no hydrogen or pores, so a deposited film may be denser or lighter. This composition may crystallise or unmix when it is really melted. In tests r²SCAN-D3 lowered the potential's resting cells by 20 to 75 meV/atom, so the potential's structures are approximate.", "check_against_measurements": "None of these values has been checked against measurements.", "atoms_in_the_cell": {"As": 36, "Ge": 9, "Te": 37}, "shows_crystalline_order": false, "formation_energy_ev_per_atom": 0.095, "r2scan_gap_ev": 0.709, "r2scan_gap_without_tail_states_ev": 1.059, "hse06_gap_ev": 1.013, "hse06_gap_without_tail_states_ev": 1.417, "relaxation": {"converged": true, "steps": 15, "energy_change_ev": -3.154, "largest_force_left_ev_per_angstrom": 0.051}, "structure_from_the_learned_potential": {"cubic_cell_side_angstrom": 13.745, "positions_angstrom": {"As": [[5.479, 0.894, 11.05], [2.847, 1.153, 6.307], [4.518, 9.655, 12.429], [12.343, 1.099, 10.792], [2.714, 12.479, 12.334], [10.149, 7.749, 3.601], [2.785, 4.809, 7.47], [1.242, 3.053, 6.54], [4.719, 5.354, 5.988], [1.608, 6.815, 6.552], [5.384, 10.761, 10.372], [7.657, 11.834, 0.005], [13.347, 5.894, 4.034], [10.834, 4.465, 9.947], [4.614, 8.776, 7.298], [6.495, 5.126, 1.625], [3.294, 5.614, 2.678], [3.688, 7.545, 5.312], [0.549, 9.659, 12.648], [9.389, 4.19, 3.371], [2.041, 1.107, 12.312], [4.072, 3.806, 13.038], [4.466, 5.992, 0.447], [12.253, 12.54, 0.14], [0.962, 13.328, 5.814], [3.572, 1.074, 3.9], [1.733, 13.204, 3.446], [7.707, 0.164, 10.207], [4.008, 12.818, 10.197], [8.461, 0.748, 6.578], [7.045, 12.964, 7.928], [4.76, 2.548, 9.308], [5.543, 10.73, 0.719], [4.976, 4.561, 10.824], [9.199, 13.077, 4.625], [7.529, 11.209, 4.331]], "Ge": [[8.977, 11.387, 7.987], [11.995, 3.33, 11.839], [12.466, 10.041, 7.478], [0.546, 3.592, 4.218], [2.467, 8.217, 8.416], [8.505, 8.234, 1.79], [0.169, 6.366, 11.113], [1.907, 11.024, 6.169], [7.445, 11.705, 11.287]], "Te": [[8.439, 6.159, 0.113], [7.143, 3.227, 8.369], [7.858, 0.818, 2.911], [11.048, 2.111, 8.73], [12.928, 5.628, 8.738], [4.393, 13.141, 0.492], [1.152, 7.008, 2.227], [12.459, 1.799, 3.694], [0.418, 4.376, 12.767], [0.128, 0.9, 0.448], [3.263, 11.006, 3.641], [13.51, 9.578, 5.064], [9.771, 0.468, 12.758], [10.803, 3.202, 5.393], [2.649, 7.141, 10.779], [8.487, 6.17, 4.839], [13.671, 10.573, 1.368], [1.003, 10.364, 8.887], [6.07, 8.559, 2.644], [6.739, 2.117, 5.111], [2.383, 3.076, 2.405], [12.056, 11.526, 3.702], [7.603, 4.201, 10.977], [11.325, 5.692, 2.213], [11.319, 12.44, 7.509], [10.291, 2.947, 0.025], [9.206, 10.14, 10.24], [5.922, 6.637, 7.956], [8.588, 9.587, 6.146], [1.071, 1.388, 9.872], [5.28, 12.056, 5.46], [13.017, 11.675, 11.53], [6.141, 2.753, 0.56], [9.604, 10.118, 0.345], [6.233, 7.751, 12.036], [11.053, 7.883, 7.923], [12.293, 8.007, 12.303]]}}, "structure_relaxed_by_dft": {"cubic_cell_side_angstrom": 13.745, "positions_angstrom": {"As": [[5.268, 0.761, 10.825], [2.962, 1.065, 6.291], [4.251, 9.629, 12.422], [12.325, 1.222, 10.865], [2.45, 12.494, 12.252], [10.19, 8.066, 3.998], [2.876, 4.792, 7.511], [1.467, 3.017, 6.488], [4.844, 5.584, 6.167], [1.533, 6.747, 6.695], [5.006, 10.685, 10.357], [7.342, 11.85, 13.593], [0.054, 5.931, 3.987], [10.801, 4.562, 9.87], [4.453, 8.952, 7.531], [6.204, 5.6, 1.848], [3.825, 5.233, 3.341], [3.573, 7.659, 5.539], [0.086, 9.65, 12.531], [9.975, 4.412, 3.312], [1.979, 1.158, 12.36], [4.118, 4.055, 12.954], [4.572, 6.36, 0.132], [12.048, 12.822, 0.338], [1.077, 13.261, 5.711], [3.885, 0.908, 3.944], [1.917, 13.214, 3.345], [7.457, 0.082, 10.01], [3.662, 12.751, 10.094], [8.664, 0.812, 6.34], [7.219, 13.013, 7.643], [4.573, 2.531, 9.21], [5.332, 10.712, 0.608], [5.04, 4.512, 10.69], [9.123, 13.148, 4.312], [7.433, 11.35, 4.143]], "Ge": [[8.963, 11.263, 7.802], [11.794, 3.417, 11.903], [12.405, 9.942, 7.397], [0.79, 3.52, 4.16], [2.298, 8.193, 8.572], [8.588, 8.269, 2.027], [0.042, 6.291, 11.213], [2.106, 10.941, 6.116], [7.175, 11.59, 11.085]], "Te": [[8.67, 6.152, 0.509], [6.84, 3.273, 8.093], [7.796, 0.918, 2.67], [10.822, 2.094, 8.924], [13.158, 5.25, 8.945], [4.217, 13.091, 0.367], [1.932, 6.585, 2.19], [12.654, 1.759, 3.789], [0.17, 4.44, 13.023], [0.008, 1.097, 0.377], [3.351, 11.002, 3.596], [13.718, 9.613, 5.037], [9.958, 0.218, 12.915], [11.233, 3.541, 5.403], [2.503, 6.982, 10.901], [8.807, 6.062, 4.992], [0.533, 10.038, 1.385], [0.66, 10.25, 9.09], [6.136, 8.151, 2.921], [6.909, 2.351, 5.158], [2.788, 2.91, 2.491], [12.355, 11.22, 3.064], [7.471, 3.698, 11.365], [11.731, 6.153, 2.268], [11.323, 12.34, 7.368], [10.053, 2.824, 0.059], [8.938, 9.944, 10.044], [5.946, 6.902, 8.19], [8.346, 9.523, 5.892], [1.051, 1.714, 9.99], [5.314, 12.071, 5.476], [12.587, 11.791, 11.752], [6.375, 3.044, 0.147], [9.333, 10.142, 0.307], [6.124, 7.775, 12.306], [10.802, 8.056, 7.713], [11.927, 7.91, 12.129]]}}, "run_times": ["a learned potential's quench at 0.5 K/ps in LAMMPS, 4 melts to a run, 4 runs (400 atoms): 6,968 to 7,817 s each on 4 vCPUs (AMD EPYC).", "a learned potential's quench of 6 small cells in LAMMPS (82 atoms): 326 s on 4 vCPUs (AMD EPYC).", "r²SCAN-D3 relaxation, 6 runs (81 to 82 atoms): 210 to 487 s each on 16 vCPUs (AMD EPYC, Intel Xeon).", "r²SCAN-D3 single point, 6 runs (81 to 82 atoms): 12 to 17 s each on 16 vCPUs (AMD EPYC, Intel Xeon).", "HSE06 single point, 6 runs (81 to 82 atoms): 49 to 57 s each on 16 vCPUs (AMD EPYC, Intel Xeon)."]}